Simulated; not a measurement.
{"series": "The ideal strength of wurtzite crystals in shear on (1 1 -2 2) along [-1 -1 2 3]", "what_changes": "the crystal", "about": "These values are gathered from the members' own records, and the series may have further members that aren't given here. A pair of members is compared in the methods that have both. The methods disagree on it if two put it in opposite orders, each by more than any stated margin, and it's otherwise too close to tell if one is within that margin. Signs are counted likewise. A percentage is null where the mean size is within the margin. Agreement between methods doesn't show that they're right.", "quantities": [{"quantity": "the peak stress, in GPa", "methods_and_checks": ["The ideal strength is the first peak of the true stress against the engineering strain, along a path that keeps the cell's periodicity and the symmetry that the load leaves. It is an upper bound for a crystal with no defects, and real ones usually fail far below it. Each functional followed its own path in VASP 6.6.1 (a patched build), but any value of HSE06's is an estimate from a single point. On the cases calculated so far, the main method missed its check against published measurements, most of them taken from abstracts or at second hand: a crystal's lowest limit in shear differed from the stress at an indenter's first pop-in by 38% (1.9 GPa) at the median of 22 crystals, and was the higher in 12, and the order was right in 83% of the pairs whose measurements differ by over 30%."], "members": [{"member": "wurtzite AlN", "r2SCAN": 22.2, "PBEsol": 19.0, "RPBE": 19.7, "HSE06": 21.6}, {"member": "wurtzite ZnO", "r2SCAN": 7.65, "PBEsol": 7.45, "RPBE": 7.84, "HSE06": 8.7}, {"member": "wurtzite GaN", "r2SCAN": 21.2, "PBEsol": 19.6, "RPBE": 18.8, "HSE06": 21.6}], "agreement": {"margin": 0.2, "all methods": {"on_each_member's_sign": {"agree": 3, "disagree": 0}, "on_each_pair's_order": {"agree": 2, "disagree": 1}}, "PBEsol against r2SCAN": {"on_each_member's_sign": {"agree": 3, "disagree": 0}, "on_each_pair's_order": {"agree": 2, "disagree": 1}, "mean_difference": -1.67, "mean_absolute_difference_as_percent_of_the_mean_size": 9.8, "mean_absolute_difference_in_changes_between_members_as_percent_of_their_mean_size": 20.6}, "RPBE against r2SCAN": {"on_each_member's_sign": {"agree": 3, "disagree": 0}, "on_each_pair's_order": {"agree": 3, "disagree": 0}, "mean_difference": -1.57, "mean_absolute_difference_as_percent_of_the_mean_size": 10.0, "mean_absolute_difference_in_changes_between_members_as_percent_of_their_mean_size": 18.5}, "HSE06 against r2SCAN": {"on_each_member's_sign": {"agree": 3, "disagree": 0}, "on_each_pair's_order": {"agree": 2, "disagree": 0, "too_close_to_tell": 1}, "mean_difference": 0.283, "mean_absolute_difference_as_percent_of_the_mean_size": 4.0, "mean_absolute_difference_in_changes_between_members_as_percent_of_their_mean_size": 11.3}}}, {"quantity": "the strain at the peak, in per cent", "methods_and_checks": ["The ideal strength is the first peak of the true stress against the engineering strain, along a path that keeps the cell's periodicity and the symmetry that the load leaves. It is an upper bound for a crystal with no defects, and real ones usually fail far below it. Each functional followed its own path in VASP 6.6.1 (a patched build), but any value of HSE06's is an estimate from a single point. On the cases calculated so far, the main method missed its check against published measurements, most of them taken from abstracts or at second hand: a crystal's lowest limit in shear differed from the stress at an indenter's first pop-in by 38% (1.9 GPa) at the median of 22 crystals, and was the higher in 12, and the order was right in 83% of the pairs whose measurements differ by over 30%."], "members": [{"member": "wurtzite AlN", "r2SCAN": 24.5, "PBEsol": 22.9, "RPBE": 24.5}, {"member": "wurtzite ZnO", "r2SCAN": 24.5, "PBEsol": 24.5, "RPBE": 24.5}, {"member": "wurtzite GaN", "r2SCAN": 28.0, "PBEsol": 26.2, "RPBE": 28.0}], "agreement": {"margin": 2.0, "all methods": {"on_each_member's_sign": {"agree": 3, "disagree": 0}, "on_each_pair's_order": {"agree": 1, "disagree": 0, "too_close_to_tell": 2}}, "PBEsol against r2SCAN": {"on_each_member's_sign": {"agree": 3, "disagree": 0}, "on_each_pair's_order": {"agree": 1, "disagree": 0, "too_close_to_tell": 2}, "mean_difference": -1.13, "mean_absolute_difference_as_percent_of_the_mean_size": 4.4, "mean_absolute_difference_in_changes_between_members_as_percent_of_their_mean_size": 51.4}, "RPBE against r2SCAN": {"on_each_member's_sign": {"agree": 3, "disagree": 0}, "on_each_pair's_order": {"agree": 2, "disagree": 0, "too_close_to_tell": 1}, "mean_difference": 0.0, "mean_absolute_difference_as_percent_of_the_mean_size": 0.0, "mean_absolute_difference_in_changes_between_members_as_percent_of_their_mean_size": 0.0}}}]}